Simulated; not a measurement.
{"material": "amorphous As₂₀Ge₁₀Se₅₇.₄S₁₂.₆", "family": "chalcogenide glasses", "design": {"Ge": 10, "As": 20, "Sb": 0, "Si": 0, "Ga": 0, "chalcogens": {"Se": 82, "S": 18}}, "nominal_atomic_percent": {"As": 20, "Ge": 10, "Se": 57.4, "S": 12.6}, "method": "One small cell of this glass, which a learned potential quenched from the melt. r²SCAN-D3 in the DFT code relaxed the atoms without spin, in a cell whose volume the potential had set, and HSE06 was run on the result. A gap lies between a cell's highest filled and lowest empty levels at Γ. The gap without tail states leaves about four orbitals per hundred atoms out of each band. The formation energy is from the elements' crystals, with no correction. The quench is many orders of magnitude faster than any real melt's, and the glass has no hydrogen or pores, so a deposited film may be denser or lighter. This composition may crystallise or unmix when it is really melted. In tests r²SCAN-D3 lowered the potential's resting cells by 20 to 75 meV/atom, so the potential's structures are approximate.", "check_against_measurements": "None of these values has been checked against measurements.", "atoms_in_the_cell": {"As": 16, "Ge": 8, "S": 10, "Se": 46}, "shows_crystalline_order": false, "formation_energy_ev_per_atom": -0.076, "r2scan_gap_ev": 1.312, "r2scan_gap_without_tail_states_ev": 1.675, "hse06_gap_ev": 1.871, "hse06_gap_without_tail_states_ev": 2.268, "relaxation": {"converged": true, "steps": 27, "energy_change_ev": -2.083, "largest_force_left_ev_per_angstrom": 0.052}, "structure_from_the_learned_potential": {"cubic_cell_side_angstrom": 13.524, "positions_angstrom": {"As": [[4.451, 4.265, 13.474], [8.664, 5.622, 6.363], [12.794, 3.496, 6.845], [4.681, 9.719, 8.921], [12.601, 10.416, 10.965], [12.082, 8.229, 6.955], [11.168, 2.712, 13.35], [10.062, 8.166, 12.392], [6.13, 3.548, 6.028], [11.207, 2.328, 9.735], [7.678, 2.862, 0.231], [5.678, 13.476, 5.237], [1.348, 12.715, 0.059], [2.752, 4.593, 6.361], [2.241, 7.519, 8.421], [6.824, 12.499, 9.22]], "Ge": [[9.043, 9.059, 6.245], [4.023, 12.427, 11.406], [7.139, 6.437, 12.962], [12.747, 11.441, 2.592], [10.181, 0.101, 2.301], [3.761, 0.5, 8.161], [1.876, 1.678, 10.994], [0.759, 4.223, 0.114]], "S": [[2.804, 11.169, 12.763], [1.439, 6.349, 5.671], [0.193, 9.783, 3.773], [13.349, 11.1, 0.476], [8.151, 0.746, 2.963], [2.098, 1.854, 8.757], [13.078, 2.585, 1.031], [8.098, 6.692, 1.469], [3.561, 0.296, 5.955], [6.06, 3.83, 1.516]], "Se": [[7.323, 7.549, 5.644], [3.166, 11.866, 9.169], [0.324, 5.411, 3.985], [12.783, 8.047, 10.392], [6.33, 11.919, 11.525], [9.657, 3.639, 1.453], [7.761, 4.4, 11.888], [2.636, 4.502, 1.555], [1.205, 3.929, 11.34], [6.94, 12.493, 2.064], [13.283, 10.351, 7.317], [10.07, 8.424, 8.289], [3.228, 8.471, 2.616], [10.855, 2.198, 7.366], [8.368, 11.35, 6.149], [10.947, 8.747, 4.877], [12.908, 6.202, 0.132], [10.395, 11.301, 2.678], [9.127, 13.08, 9.706], [0.099, 13.497, 3.412], [0.269, 0.028, 11.551], [4.803, 6.643, 13.206], [12.617, 5.297, 8.511], [11.644, 1.148, 3.869], [7.125, 4.668, 7.942], [7.852, 8.096, 11.445], [3.899, 1.171, 12.101], [3.65, 8.863, 6.966], [6.023, 11.15, 5.925], [11.955, 11.468, 8.848], [8.915, 1.8, 10.346], [4.855, 13.085, 3.005], [2.296, 10.393, 3.575], [5.902, 1.206, 8.867], [9.391, 8.434, 1.209], [5.967, 10.205, 0.919], [8.071, 4.048, 4.64], [5.514, 9.038, 2.818], [10.846, 4.712, 9.932], [10.364, 10.489, 11.882], [10.564, 0.36, 13.493], [4.682, 5.225, 5.057], [3.265, 8.491, 10.402], [3.484, 5.469, 8.494], [11.825, 4.693, 4.97], [0.709, 7.488, 12.204]]}}, "structure_relaxed_by_dft": {"cubic_cell_side_angstrom": 13.524, "positions_angstrom": {"As": [[4.497, 4.263, 13.519], [8.48, 5.429, 6.433], [12.737, 3.121, 6.416], [4.711, 9.822, 8.72], [12.646, 10.3, 11.03], [12.139, 8.379, 6.74], [11.325, 2.663, 12.99], [9.879, 7.978, 12.067], [6.273, 3.247, 5.139], [11.16, 2.31, 9.535], [7.727, 2.883, 0.084], [5.684, 13.201, 5.382], [1.368, 12.936, 0.325], [2.944, 4.631, 6.013], [2.313, 7.474, 8.329], [6.95, 12.405, 9.603]], "Ge": [[8.942, 8.803, 6.474], [4.137, 12.464, 11.84], [6.818, 6.539, 12.765], [12.538, 11.778, 2.75], [9.949, 0.483, 2.233], [3.884, 0.296, 8.391], [2.041, 1.785, 11.101], [0.952, 4.326, 0.083]], "S": [[2.874, 11.309, 13.214], [1.763, 6.446, 5.322], [13.436, 10.121, 4.022], [13.379, 11.313, 0.696], [7.98, 1.28, 2.513], [2.294, 1.783, 8.837], [13.117, 2.807, 0.906], [7.933, 6.601, 1.22], [3.572, 13.454, 6.215], [6.157, 3.788, 1.503]], "Se": [[7.056, 7.444, 6.203], [3.223, 11.821, 9.611], [0.194, 5.532, 4.05], [12.974, 8.016, 10.346], [6.419, 12.047, 11.984], [9.778, 4.08, 0.669], [7.072, 4.452, 11.684], [2.703, 4.176, 1.671], [1.697, 4.12, 11.354], [6.686, 12.011, 2.259], [12.808, 10.741, 7.19], [10.317, 8.099, 8.286], [2.733, 8.849, 2.467], [10.728, 2.079, 7.149], [8.291, 11.08, 6.833], [10.634, 8.525, 4.827], [13.375, 6.456, 0.203], [10.2, 11.697, 2.874], [9.161, 13.22, 10.037], [13.432, 0.35, 3.439], [0.436, 0.153, 11.659], [4.539, 6.686, 13.377], [13.423, 4.17, 8.514], [11.458, 1.611, 3.696], [6.886, 3.929, 7.402], [7.547, 8.262, 11.34], [4.065, 1.273, 12.2], [3.343, 9.25, 6.912], [6.079, 10.861, 5.994], [11.593, 11.294, 9.078], [8.887, 2.043, 10.381], [4.747, 12.958, 3.156], [2.005, 10.74, 3.741], [6.063, 1.029, 8.936], [9.474, 8.163, 0.899], [6.054, 9.808, 1.553], [8.274, 4.284, 4.32], [4.905, 8.675, 3.236], [11.398, 4.693, 9.56], [10.532, 10.275, 12.234], [10.7, 0.411, 13.505], [4.79, 5.061, 4.515], [3.672, 8.23, 10.205], [3.834, 5.667, 8.028], [11.844, 5.116, 5.383], [1.031, 7.626, 12.066]]}}, "run_times": ["a learned potential's quench at 0.5 K/ps in LAMMPS, 4 melts to a run, 4 runs (399 to 401 atoms): 5,159 to 6,015 s each on 4 vCPUs (AMD EPYC).", "a learned potential's quench of 6 small cells in LAMMPS (80 atoms): 203 s on 4 vCPUs (AMD EPYC).", "r²SCAN-D3 relaxation, 6 runs (79 to 80 atoms): 315 to 460 s each on 16 vCPUs (AMD EPYC, Intel Xeon).", "r²SCAN-D3 single point, 6 runs (79 to 80 atoms): 9 to 42 s each on 16 vCPUs (AMD EPYC, Intel Xeon).", "HSE06 single point, 6 runs (79 to 80 atoms): 27 to 104 s each on 16 vCPUs (AMD EPYC, Intel Xeon)."]}